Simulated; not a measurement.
{"series": "Selective deposition: MoCp₂H₂ [bis(cyclopentadienyl)dihydridomolybdenum] on a layer of each inhibitor on bare W(110)", "what_changes": "the inhibitor", "about": "These values are gathered from the members' own records, and the series may have further members that aren't given here. A pair of members is compared in the methods that have both. The methods disagree on it if two put it in opposite orders, each by more than any stated margin, and it's otherwise too close to tell if one is within that margin. Signs are counted likewise. A percentage is null where the mean size is within the margin. Agreement between methods doesn't show that they're right.", "quantities": [{"quantity": "the whole precursor's adsorption energy on the full layer, in eV", "methods_and_checks": ["Plane-wave PAW DFT on slabs in the DFT code. Learned potentials proposed the structures, r²SCAN+rVV10 converged them, and any other method is a single point on those. Energies have no zero-point terms. Each member has the fastest of its searched reactions, by transition-state theory at 250 °C and 10 Pa, so the sort can change along the series. A product can fall back until its by-product leaves, or until a further step uses it up, which is assumed to take a second. An H atom that splits off an arriving molecule on a metal is assumed not to return. The layer is one packing in a small periodic cell, on an ideal slab, and a missing molecule repeats in every cell. A real layer has a range of gaps, and boundaries and dirt, and can spread aside to make room. A co-reactant can also change it, as by hydrolysing a silane's remaining ligands. So these numbers don't say whether a real film grows. No barrier in a layer has been checked against a measurement. Forty cases on layers were searched again, from another seed and with twice the effort. In r²SCAN+rVV10, 76 bound states moved by 0.06 eV on average (5% of the binding), and three were lower by 0.2 to 0.9 eV. 126 reactions' tops moved by 0.15 eV (13% of their mean distance from the gas's level): 12 were lower by 0.2 to 1.3 eV, and 14 higher by 0.2 to 1.0. So the fastest rate at 250 °C moved over a hundredfold on 17 of 75 faces. Both searches share their potentials and their rules for sites, and can miss the same path. These are calculated steps on ideal slabs, and no forecast of whether or where a film grows, even where the methods agree. A rule that we built on such steps called 22 of 50 published cases of selective deposition rightly (44%), where always saying “no selectivity” gets 25."], "members": [{"member": "AcOH [acetic acid]", "r²SCAN+rVV10": -0.51, "rev-vdW-DF2": -0.43, "optB88-vdW": -0.61}, {"member": "BuSH [butanethiol]", "r²SCAN+rVV10": -0.36, "rev-vdW-DF2": -0.31, "optB88-vdW": -0.5}, {"member": "Hacac [acetylacetone (enol)]", "r²SCAN+rVV10": -0.58, "rev-vdW-DF2": -0.48, "optB88-vdW": -0.68}, {"member": "SiMe₂(NMe₂)₂ [bis(dimethylamino)dimethylsilane]", "r²SCAN+rVV10": -0.69, "rev-vdW-DF2": -0.6, "optB88-vdW": -0.82}, {"member": "SiMe₃(NMe₂) [(dimethylamino)trimethylsilane]", "r²SCAN+rVV10": -0.62, "rev-vdW-DF2": -0.56, "optB88-vdW": -0.79}, {"member": "aniline", "r²SCAN+rVV10": -0.91, "rev-vdW-DF2": -0.79, "optB88-vdW": -1.0}], "agreement": {"margin": 0.1, "all methods": {"on_each_member's_sign": {"agree": 6, "disagree": 0}, "on_each_pair's_order": {"agree": 12, "disagree": 0, "too_close_to_tell": 3}}, "rev-vdW-DF2 against r²SCAN+rVV10": {"on_each_member's_sign": {"agree": 6, "disagree": 0}, "on_each_pair's_order": {"agree": 12, "disagree": 0, "too_close_to_tell": 3}, "mean_difference": 0.0833, "mean_absolute_difference_as_percent_of_the_mean_size": 13.6, "mean_absolute_difference_in_changes_between_members_as_percent_of_their_mean_size": 14.4}, "optB88-vdW against r²SCAN+rVV10": {"on_each_member's_sign": {"agree": 6, "disagree": 0}, "on_each_pair's_order": {"agree": 12, "disagree": 0, "too_close_to_tell": 3}, "mean_difference": -0.122, "mean_absolute_difference_as_percent_of_the_mean_size": 19.9, "mean_absolute_difference_in_changes_between_members_as_percent_of_their_mean_size": 16.5}}}, {"quantity": "the energy of the fastest reaction's top on the full layer, from the reactants, in eV", "methods_and_checks": ["Plane-wave PAW DFT on slabs in the DFT code. Learned potentials proposed the structures, r²SCAN+rVV10 converged them, and any other method is a single point on those. Energies have no zero-point terms. Each member has the fastest of its searched reactions, by transition-state theory at 250 °C and 10 Pa, so the sort can change along the series. A product can fall back until its by-product leaves, or until a further step uses it up, which is assumed to take a second. An H atom that splits off an arriving molecule on a metal is assumed not to return. The layer is one packing in a small periodic cell, on an ideal slab, and a missing molecule repeats in every cell. A real layer has a range of gaps, and boundaries and dirt, and can spread aside to make room. A co-reactant can also change it, as by hydrolysing a silane's remaining ligands. So these numbers don't say whether a real film grows. No barrier in a layer has been checked against a measurement. Forty cases on layers were searched again, from another seed and with twice the effort. In r²SCAN+rVV10, 76 bound states moved by 0.06 eV on average (5% of the binding), and three were lower by 0.2 to 0.9 eV. 126 reactions' tops moved by 0.15 eV (13% of their mean distance from the gas's level): 12 were lower by 0.2 to 1.3 eV, and 14 higher by 0.2 to 1.0. So the fastest rate at 250 °C moved over a hundredfold on 17 of 75 faces. Both searches share their potentials and their rules for sites, and can miss the same path. These are calculated steps on ideal slabs, and no forecast of whether or where a film grows, even where the methods agree. A rule that we built on such steps called 22 of 50 published cases of selective deposition rightly (44%), where always saying “no selectivity” gets 25."], "members": [{"member": "AcOH [acetic acid]", "note": "MoCp₂H₂ → MoH(C₅H₅)₂* + H*. Its top is a constrained structure, and no saddle. Somewhere on its path inhibitors have moved across the face, with no barrier calculated for that.", "r²SCAN+rVV10": 4.93, "rev-vdW-DF2": 5.2, "optB88-vdW": 4.88}, {"member": "BuSH [butanethiol]", "note": "MoCp₂H₂ → C₁₀H₁₁Mo* + H*, by C–H scission. Its top is a constrained structure, and no saddle.", "r²SCAN+rVV10": 5.57, "rev-vdW-DF2": 5.95, "optB88-vdW": 5.78}, {"member": "Hacac [acetylacetone (enol)]", "note": "MoCp₂H₂ → C₁₀H₁₁Mo* + H*, by C–H scission. Somewhere on its path inhibitors have moved across the face, with no barrier calculated for that.", "r²SCAN+rVV10": 2.0, "rev-vdW-DF2": 2.22, "optB88-vdW": 2.18}, {"member": "SiMe₂(NMe₂)₂ [bis(dimethylamino)dimethylsilane]", "note": "MoCp₂H₂ → C₁₀H₁₁Mo* + H*, by C–H scission. Somewhere on its path inhibitors have moved across the face, with no barrier calculated for that. Somewhere on its path other bonds changed too, or an inhibitor was pushed up.", "r²SCAN+rVV10": 0.18, "rev-vdW-DF2": 0.51, "optB88-vdW": 0.43}, {"member": "SiMe₃(NMe₂) [(dimethylamino)trimethylsilane]", "note": "MoCp₂H₂ → MoH(C₅H₅)₂* + H*. Its top is a constrained structure, and no saddle. Somewhere on its path inhibitors have moved across the face, with no barrier calculated for that.", "r²SCAN+rVV10": 0.39, "rev-vdW-DF2": 0.51, "optB88-vdW": 0.22}, {"member": "aniline", "note": "MoCp₂H₂ → MoH(C₅H₅)₂* + H*. Its top is a constrained structure, and no saddle. Somewhere on its path inhibitors have moved across the face, with no barrier calculated for that. Somewhere on its path other bonds changed too, or an inhibitor was pushed up.", "r²SCAN+rVV10": 0.15, "rev-vdW-DF2": 0.48, "optB88-vdW": 0.43}], "agreement": {"margin": 0.1, "all methods": {"on_each_member's_sign": {"agree": 6, "disagree": 0}, "on_each_pair's_order": {"agree": 12, "disagree": 2, "too_close_to_tell": 1}}, "rev-vdW-DF2 against r²SCAN+rVV10": {"on_each_member's_sign": {"agree": 6, "disagree": 0}, "on_each_pair's_order": {"agree": 12, "disagree": 0, "too_close_to_tell": 3}, "mean_difference": 0.275, "mean_absolute_difference_as_percent_of_the_mean_size": 12.5, "mean_absolute_difference_in_changes_between_members_as_percent_of_their_mean_size": 3.9}, "optB88-vdW against r²SCAN+rVV10": {"on_each_member's_sign": {"agree": 6, "disagree": 0}, "on_each_pair's_order": {"agree": 12, "disagree": 2, "too_close_to_tell": 1}, "mean_difference": 0.117, "mean_absolute_difference_as_percent_of_the_mean_size": 8.6, "mean_absolute_difference_in_changes_between_members_as_percent_of_their_mean_size": 7.4}}}, {"quantity": "the whole precursor's adsorption energy on the layer with one molecule missing, in eV", "methods_and_checks": ["Plane-wave PAW DFT on slabs in the DFT code. Learned potentials proposed the structures, r²SCAN+rVV10 converged them, and any other method is a single point on those. Energies have no zero-point terms. Each member has the fastest of its searched reactions, by transition-state theory at 250 °C and 10 Pa, so the sort can change along the series. A product can fall back until its by-product leaves, or until a further step uses it up, which is assumed to take a second. An H atom that splits off an arriving molecule on a metal is assumed not to return. The layer is one packing in a small periodic cell, on an ideal slab, and a missing molecule repeats in every cell. A real layer has a range of gaps, and boundaries and dirt, and can spread aside to make room. A co-reactant can also change it, as by hydrolysing a silane's remaining ligands. So these numbers don't say whether a real film grows. No barrier in a layer has been checked against a measurement. Forty cases on layers were searched again, from another seed and with twice the effort. In r²SCAN+rVV10, 76 bound states moved by 0.06 eV on average (5% of the binding), and three were lower by 0.2 to 0.9 eV. 126 reactions' tops moved by 0.15 eV (13% of their mean distance from the gas's level): 12 were lower by 0.2 to 1.3 eV, and 14 higher by 0.2 to 1.0. So the fastest rate at 250 °C moved over a hundredfold on 17 of 75 faces. Both searches share their potentials and their rules for sites, and can miss the same path. These are calculated steps on ideal slabs, and no forecast of whether or where a film grows, even where the methods agree. A rule that we built on such steps called 22 of 50 published cases of selective deposition rightly (44%), where always saying “no selectivity” gets 25."], "members": [{"member": "AcOH [acetic acid]", "r²SCAN+rVV10": -0.44, "rev-vdW-DF2": -0.37, "optB88-vdW": -0.56}, {"member": "BuSH [butanethiol]", "r²SCAN+rVV10": -0.57, "rev-vdW-DF2": -0.46, "optB88-vdW": -0.72}, {"member": "Hacac [acetylacetone (enol)]", "r²SCAN+rVV10": -2.69, "rev-vdW-DF2": -2.08, "optB88-vdW": -1.89}, {"member": "SiMe₂(NMe₂)₂ [bis(dimethylamino)dimethylsilane]", "r²SCAN+rVV10": -4.67, "rev-vdW-DF2": -4.07, "optB88-vdW": -3.87}, {"member": "SiMe₃(NMe₂) [(dimethylamino)trimethylsilane]", "r²SCAN+rVV10": -4.41, "rev-vdW-DF2": -3.87, "optB88-vdW": -3.75}, {"member": "aniline", "r²SCAN+rVV10": -1.76, "rev-vdW-DF2": -1.49, "optB88-vdW": -1.56}], "agreement": {"margin": 0.1, "all methods": {"on_each_member's_sign": {"agree": 6, "disagree": 0}, "on_each_pair's_order": {"agree": 14, "disagree": 0, "too_close_to_tell": 1}}, "rev-vdW-DF2 against r²SCAN+rVV10": {"on_each_member's_sign": {"agree": 6, "disagree": 0}, "on_each_pair's_order": {"agree": 14, "disagree": 0, "too_close_to_tell": 1}, "mean_difference": 0.367, "mean_absolute_difference_as_percent_of_the_mean_size": 15.1, "mean_absolute_difference_in_changes_between_members_as_percent_of_their_mean_size": 13.2}, "optB88-vdW against r²SCAN+rVV10": {"on_each_member's_sign": {"agree": 6, "disagree": 0}, "on_each_pair's_order": {"agree": 15, "disagree": 0}, "mean_difference": 0.365, "mean_absolute_difference_as_percent_of_the_mean_size": 18.8, "mean_absolute_difference_in_changes_between_members_as_percent_of_their_mean_size": 23.7}}}, {"quantity": "the energy of the fastest reaction's top on the layer with one molecule missing, from the reactants, in eV", "methods_and_checks": ["Plane-wave PAW DFT on slabs in the DFT code. Learned potentials proposed the structures, r²SCAN+rVV10 converged them, and any other method is a single point on those. Energies have no zero-point terms. Each member has the fastest of its searched reactions, by transition-state theory at 250 °C and 10 Pa, so the sort can change along the series. A product can fall back until its by-product leaves, or until a further step uses it up, which is assumed to take a second. An H atom that splits off an arriving molecule on a metal is assumed not to return. The layer is one packing in a small periodic cell, on an ideal slab, and a missing molecule repeats in every cell. A real layer has a range of gaps, and boundaries and dirt, and can spread aside to make room. A co-reactant can also change it, as by hydrolysing a silane's remaining ligands. So these numbers don't say whether a real film grows. No barrier in a layer has been checked against a measurement. Forty cases on layers were searched again, from another seed and with twice the effort. In r²SCAN+rVV10, 76 bound states moved by 0.06 eV on average (5% of the binding), and three were lower by 0.2 to 0.9 eV. 126 reactions' tops moved by 0.15 eV (13% of their mean distance from the gas's level): 12 were lower by 0.2 to 1.3 eV, and 14 higher by 0.2 to 1.0. So the fastest rate at 250 °C moved over a hundredfold on 17 of 75 faces. Both searches share their potentials and their rules for sites, and can miss the same path. These are calculated steps on ideal slabs, and no forecast of whether or where a film grows, even where the methods agree. A rule that we built on such steps called 22 of 50 published cases of selective deposition rightly (44%), where always saying “no selectivity” gets 25."], "members": [{"member": "AcOH [acetic acid]", "note": "MoCp₂H₂ → MoH(C₅H₅)₂* + H*. Its top is a constrained structure, and no saddle. The single point of the reaction's top lies 0.30 eV below the run that made its structure, so the two are probably in different electronic states. Somewhere on its path inhibitors have moved across the face, with no barrier calculated for that.", "r²SCAN+rVV10": 2.99, "rev-vdW-DF2": 3.11, "optB88-vdW": 2.9}, {"member": "BuSH [butanethiol]", "note": "MoCp₂H₂ → C₁₀H₁₁Mo* + H*, by C–H scission. Somewhere on its path inhibitors have moved across the face, with no barrier calculated for that.", "r²SCAN+rVV10": 0.56, "rev-vdW-DF2": 0.83, "optB88-vdW": 0.7}, {"member": "Hacac [acetylacetone (enol)]", "note": "MoCp₂H₂ → MoH(C₅H₅)₂* + H*.", "r²SCAN+rVV10": -2.86, "rev-vdW-DF2": -2.35, "optB88-vdW": -2.26}, {"member": "SiMe₂(NMe₂)₂ [bis(dimethylamino)dimethylsilane]", "note": "MoCp₂H₂ → MoH(C₅H₅)₂* + H*.", "r²SCAN+rVV10": -4.24, "rev-vdW-DF2": -3.66, "optB88-vdW": -3.46}, {"member": "SiMe₃(NMe₂) [(dimethylamino)trimethylsilane]", "note": "MoCp₂H₂ → MoH(C₅H₅)₂* + H*. Its top is a constrained structure, and no saddle.", "r²SCAN+rVV10": -4.16, "rev-vdW-DF2": -3.64, "optB88-vdW": -3.5}, {"member": "aniline", "note": "MoCp₂H₂ → its products* (C–H parted). It's taken to have no barrier, which DFT didn't test."}], "agreement": {"margin": 0.1, "all methods": {"on_each_member's_sign": {"agree": 5, "disagree": 0}, "on_each_pair's_order": {"agree": 9, "disagree": 0, "too_close_to_tell": 1}}, "rev-vdW-DF2 against r²SCAN+rVV10": {"on_each_member's_sign": {"agree": 5, "disagree": 0}, "on_each_pair's_order": {"agree": 9, "disagree": 0, "too_close_to_tell": 1}, "mean_difference": 0.4, "mean_absolute_difference_as_percent_of_the_mean_size": 13.5, "mean_absolute_difference_in_changes_between_members_as_percent_of_their_mean_size": 6.1}, "optB88-vdW against r²SCAN+rVV10": {"on_each_member's_sign": {"agree": 5, "disagree": 0}, "on_each_pair's_order": {"agree": 9, "disagree": 0, "too_close_to_tell": 1}, "mean_difference": 0.418, "mean_absolute_difference_as_percent_of_the_mean_size": 15.3, "mean_absolute_difference_in_changes_between_members_as_percent_of_their_mean_size": 11.8}}}]}